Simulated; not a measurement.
{"material": "Pca2₁ HfO₂(100) on I-42m Cu₂ZnGeS₄(001)", "family": "junctions of semiconductors and insulators", "design": {"substrate": "Cu2ZnGeS4", "film": "HfO2 Pca2_1", "fit": 1}, "method": "One abrupt interface between two stoichiometric slabs in vacuum, at 0 K, with the film strained to the substrate. Indices are on the axes of each space group's standard setting. Each crystal was relaxed beforehand in r²SCAN+rVV10 in VASP. The learned potential PET-MAD ranked its faces and endings, and with D3 chose the arrangement, and but for magnetic metals and some other magnets set the film's thinning and inner displacements and each slab's far face, which DFT holds as they are. r²SCAN+rVV10 in our DFT code (PAW, 480 eV, dipole correction) relaxed up to 6 Å on each side of the interface, and the same atoms of each slab alone, for up to three pairs of endings. The values are those of the pair with the highest work of separation less the cost of its two cuts, which is the potential's less what the bare slabs gain in DFT. Band edges are those of the unstrained bulk crystals in HSE06, plus any spin–orbit shift from r²SCAN in VASP, lined up by the atoms' potentials in each slab's middle, and followed to the interface along any field there.", "check_against_measurements": {"summary": "The valence offsets were compared with published measurements on 103 pairs, whatever face was measured, and the conduction offsets on 40, many of them derived from measured gaps. They were 0.91 and 0.93 eV off (root mean square). Half of the valence offsets were within 0.38 eV, but 19 missed by over 1 eV, and the worst by 3.9 eV. Sorted afterwards, those with a face that is said to be made neutral by a partly filled plane, or with a warning of a field, did no better than predicting no change, and those with a gap of over 6 eV were about 1.2 eV off. The work and the dipole are unchecked. About a fifth of the library was added after this comparison: most of its magnets, ordered alloys and semimetals, every crystal of over 24 atoms, and those with Pr, Nd or a noble gas.", "properties": {"valence offset": {"bar": "missed, with a mean error in a change of 0.92 eV, against a bar of 0.35 and 1.76 for predicting no change", "least_change_taken_as_resolved": "0.95 eV"}, "conduction offset": {"bar": "missed, with a mean error in a change of 0.70 eV, against a bar of 0.35 and 1.42 for predicting no change", "least_change_taken_as_resolved": "0.95 eV"}}}, "warnings": ["Nothing tests how far the two crystals would react in time, or whether this interface could be grown. Other faces, endings or oxygen contents can give very different values."], "caution": "Some of these results are doubtful; see the notes after them.", "substrate": {"formula": "Cu2ZnGeS4", "space_group": "I-42m", "lattice_lengths_A": [5.262, 5.262, 10.58], "face": "(001)", "cells_in_the_ending": 1, "outer_planes_before_relaxing": "Cu, S₂ at 1.3 Å, ZnGe at 2.6 Å (the cut goes through a plane of Cu₂, and leaves it partly filled, with Cu)", "on_the_relaxed_bare_face": "each element's outermost atom lies at a depth of 0.0 Å for Cu, 0.3 Å for S, 1.6 Å for Zn and 1.7 Å for Ge", "hse06_gap_eV": 1.66, "r2scan_rvv10_gap_without_spin_orbit_coupling_eV": 0.8, "spin_orbit_coupling_included": true, "bare_ionisation_energy_eV": 5.41, "bare_electron_affinity_eV": 3.75}, "film": {"formula": "HfO2", "space_group": "Pca2_1", "lattice_lengths_A": [5.223, 5.015, 5.037], "face": "(100)", "cells_in_the_ending": 1, "outer_planes_before_relaxing": "O, O at 0.5 Å, Hf at 1.1 Å, Hf at 1.4 Å (the cut goes through a plane of O₂, and leaves it partly filled, with O)", "on_the_relaxed_bare_face": "each element's outermost atom lies at a depth of 0.0 Å for O and 0.8 Å for Hf", "note": "The lattice lengths are the unstrained crystal's, and the bare levels the strained film's.", "hse06_gap_eV": 6.04, "r2scan_rvv10_gap_without_spin_orbit_coupling_eV": 4.95, "spin_orbit_coupling_included": true, "bare_ionisation_energy_eV": 8.75, "bare_electron_affinity_eV": 2.71}, "fit": "1 cell of HfO₂(100) on 1 of Cu₂ZnGeS₄(001), with [010] along [100], in 27.7 Å² and 82 atoms; the film is strained by +4.9% and +4.5% in the plane and −3.0% along its normal", "values": {"valence_offset_eV": -3.55, "conduction_offset_eV": 0.83, "work_of_separation_J_per_m2": 0.98, "shortest_distance_across_A": 2.03, "interface_dipole_eV": -0.21, "alignment": "straddling (type I), with the lower conduction edge in Cu₂ZnGeS₄ and the higher valence edge in Cu₂ZnGeS₄"}, "standard_errors": {}, "definitions": {"valence_offset_eV": "The film's valence edge less the substrate's.", "conduction_offset_eV": "The film's conduction edge less the substrate's.", "work_of_separation_J_per_m2": "The energy to part the interface into two relaxed slabs, with the film still strained.", "shortest_distance_across_A": "The shortest distance between an atom of the substrate and one of the film.", "interface_dipole_eV": "How far joining raises the film's levels against the substrate's, from where a common vacuum level puts them."}, "search": ["the learned potential PET-MAD, with D3's dispersion, relaxed 32 placings, and has a work of separation of 1.04 J/m² for this one", "Cu₂ZnGeS₄ ends, before relaxing and in one cell of its face, in Cu, S₂ at 1.3 Å, ZnGe at 2.6 Å (the cut goes through a plane of Cu₂, and leaves it partly filled, with Cu)", "HfO₂ ends, before relaxing and in one cell of its face, in O, O at 0.5 Å, Hf at 1.1 Å, Hf at 1.4 Å (the cut goes through a plane of O₂, and leaves it partly filled, with O)"], "other_endings": [], "bonding": "shortest distance across 2.03 Å (O–Cu, the film's atom first); contacts within 1.17 times their covalent radii and 0.7 Å of both atoms' shortest: O–Cu 7.2 per nm² at 2.03–2.22 Å, Hf–S 7.2 per nm² at 3.15–3.23 Å", "structure": {"cell_A": [[5.262, 0.0, 0.0], [0.0, 5.262, 0.0], [0.0, 0.0, 57.6]], "symbols": "Cu S S Zn Ge S S Cu Cu S S Zn Ge S S Cu Cu S S Zn Ge S S Cu Cu S S Zn Ge S S Cu Cu S S Zn Ge S S Cu O O Hf Hf O O O O Hf Hf O O O O Hf Hf O O O O Hf Hf O O O O Hf Hf O O O O Hf Hf O O O O Hf Hf O O", "substrate_atoms": 40, "positions_from_the_learned_potential_A": [[2.62, 0.0, 7.11], [1.22, 1.54, 7.37], [4.03, 3.74, 7.37], [5.26, 0.0, 8.71], [2.63, 2.63, 8.75], [1.36, 3.93, 10.1], [3.9, 1.35, 10.1], [0.0, 2.63, 11.38], [2.63, 0.0, 11.41], [3.99, 3.99, 12.7], [1.28, 1.28, 12.7], [2.63, 2.63, 14.05], [0.0, 0.0, 14.05], [3.99, 1.28, 15.39], [1.28, 3.99, 15.39], [2.63, 0.0, 16.69], [0.0, 2.63, 16.69], [1.36, 1.36, 17.99], [3.91, 3.91, 17.99], [0.0, 0.0, 19.34], [2.63, 2.63, 19.34], [1.36, 3.91, 20.68], [3.91, 1.36, 20.68], [0.0, 2.63, 21.98], [2.63, 0.0, 21.98], [3.99, 3.99, 23.28], [1.28, 1.28, 23.28], [2.63, 2.63, 24.63], [0.0, 0.0, 24.63], [3.99, 1.28, 25.97], [1.28, 3.99, 25.97], [2.64, 5.26, 27.26], [0.01, 2.63, 27.29], [1.36, 1.32, 28.57], [3.91, 3.93, 28.57], [0.01, 5.25, 29.98], [2.64, 2.63, 29.89], [1.26, 3.72, 31.25], [3.97, 1.48, 31.24], [2.58, 5.25, 32.09], [2.55, 1.32, 50.49], [5.22, 3.9, 50.32], [3.83, 0.06, 49.65], [1.23, 2.61, 49.53], [0.06, 1.11, 48.8], [2.75, 3.82, 48.8], [3.01, 0.88, 47.84], [0.64, 3.19, 47.58], [2.08, 4.56, 46.93], [4.62, 1.79, 46.8], [0.39, 0.15, 46.16], [3.2, 3.2, 45.84], [3.21, 0.53, 45.42], [0.38, 2.65, 45.02], [4.59, 4.5, 44.49], [2.12, 1.87, 44.17], [1.08, 0.03, 43.64], [3.55, 3.17, 43.14], [3.55, 0.54, 42.98], [1.08, 2.66, 42.49], [2.12, 4.5, 41.95], [4.59, 1.87, 41.63], [0.38, 0.01, 41.1], [3.18, 3.17, 40.6], [3.18, 0.54, 40.45], [0.38, 2.65, 39.95], [4.59, 4.5, 39.42], [2.12, 1.87, 39.1], [1.08, 0.03, 38.57], [3.5, 3.18, 38.14], [3.51, 0.59, 37.72], [1.05, 2.79, 37.43], [2.08, 4.43, 36.81], [4.61, 1.99, 36.65], [0.76, 0.54, 36.04], [3.7, 3.58, 35.68], [3.9, 1.23, 34.8], [1.3, 3.64, 34.83], [0.11, 5.17, 34.17], [2.8, 2.68, 33.89], [1.42, 1.15, 33.33], [4.0, 4.09, 33.1]], "relaxed_positions_A": [[2.62, 0.0, 7.11], [1.22, 1.54, 7.37], [4.03, 3.74, 7.37], [5.26, 0.0, 8.71], [2.63, 2.63, 8.75], [1.36, 3.93, 10.1], [3.9, 1.35, 10.1], [0.0, 2.63, 11.38], [2.63, 0.0, 11.41], [3.99, 3.99, 12.7], [1.28, 1.28, 12.7], [2.63, 2.63, 14.05], [0.0, 0.0, 14.05], [3.99, 1.28, 15.39], [1.28, 3.99, 15.39], [2.63, 0.0, 16.69], [0.0, 2.63, 16.69], [1.36, 1.36, 17.99], [3.91, 3.91, 17.99], [0.0, 0.0, 19.34], [2.63, 2.63, 19.34], [1.36, 3.91, 20.68], [3.91, 1.36, 20.68], [0.0, 2.63, 21.98], [2.63, 0.0, 21.98], [3.99, 3.99, 23.28], [1.28, 1.28, 23.28], [2.63, 2.63, 24.63], [0.0, 0.0, 24.63], [3.99, 1.28, 25.97], [1.28, 3.99, 25.97], [2.64, 5.26, 27.26], [0.01, 2.62, 27.28], [1.36, 1.33, 28.57], [3.92, 3.93, 28.57], [0.02, 5.25, 29.97], [2.65, 2.63, 29.88], [1.24, 3.69, 31.26], [3.95, 1.45, 31.26], [2.44, 5.3, 32.11], [2.51, 1.34, 50.51], [5.18, 3.91, 50.34], [3.79, 0.08, 49.67], [1.2, 2.63, 49.55], [0.02, 1.12, 48.82], [2.72, 3.84, 48.82], [2.97, 0.9, 47.86], [0.6, 3.21, 47.6], [2.05, 4.57, 46.95], [4.59, 1.8, 46.82], [0.35, 0.17, 46.18], [3.16, 3.21, 45.86], [3.17, 0.54, 45.44], [0.34, 2.66, 45.04], [4.56, 4.52, 44.51], [2.08, 1.88, 44.19], [1.05, 0.04, 43.66], [3.51, 3.18, 43.16], [3.51, 0.55, 43.0], [1.05, 2.67, 42.51], [2.08, 4.51, 41.98], [4.56, 1.89, 41.65], [0.34, 0.03, 41.12], [3.14, 3.19, 40.62], [3.14, 0.56, 40.47], [0.34, 2.66, 39.97], [4.56, 4.52, 39.44], [2.08, 1.88, 39.12], [1.05, 0.04, 38.59], [3.47, 3.19, 38.17], [3.48, 0.6, 37.76], [1.04, 2.8, 37.46], [2.07, 4.43, 36.81], [4.59, 1.98, 36.67], [0.73, 0.55, 36.07], [3.69, 3.59, 35.72], [3.91, 1.26, 34.83], [1.32, 3.68, 34.87], [0.12, 5.2, 34.17], [2.82, 2.72, 33.91], [1.43, 1.21, 33.41], [4.01, 4.12, 33.13]], "largest_force_eV_per_A": 0.068}, "notes_on_the_results": {"known_limit": "Our DFT code often warns that a k-mesh, which is shifted off Γ, lacks the crystal's symmetry. For 107 bulk crystals with that warning, the HSE06 gaps were within 0.1 eV of VASP's. Its effect on the slabs is untested. ", "warnings": ["Cu₂ZnGeS₄'s bare levels, and so the dipole, are those of its partly filled plane, and may be far from a real surface's. So may the line-up, where the crystals hardly bond.", "In the slab of HfO₂, the elements' potentials have shifted from the bulk's by amounts that differ by 0.59 eV, and their mean places its edges.", "HfO₂'s bare levels, and so the dipole, are those of its partly filled plane, and may be far from a real surface's. So may the line-up, where the crystals hardly bond.", "The joined cell has rearranged, moving an atom of O in HfO₂ by 1.4 Å, and another search could end elsewhere.", "Alone, the slab of HfO₂ has rearranged, moving an atom of O by 1.5 Å, much as in the joined cell. Its bare levels are that slab's, and the work is measured against it."]}, "run_times": ["structure search with the learned potential PET-MAD and D3 (82 atoms): 207 s on 16 vCPUs (AMD EPYC).", "r²SCAN+rVV10 potentials and edges of a bulk crystal in our DFT code, 2 runs (8 to 12 atoms): 7 to 10 s each on 16 vCPUs (AMD EPYC, Intel Xeon).", "HSE06 band edges of a bulk crystal in our DFT code, 2 runs (8 to 12 atoms): 11 to 18 s each on 16 vCPUs (AMD EPYC).", "r²SCAN+rVV10 relaxation of a slab in our DFT code, 3 runs (40 to 82 atoms): 39 to 535 s each on 16 vCPUs (AMD EPYC, Intel Xeon).", "r²SCAN+rVV10 single point of a slab in our DFT code, 3 runs (40 to 82 atoms): 24 to 124 s each on 16 vCPUs (AMD EPYC, Intel Xeon)."]}